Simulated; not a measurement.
{"property": "nucleation of a metal on a surface: a small cluster, flat against heaped", "metal": "Ag", "atoms": 2, "substrate": "Ta(110)", "series": ["Ag clusters on Ta(110), by the number of atoms", "Clusters of 2 atoms on Ta(110), by the metal", "Clusters of 2 Ag atoms, by the substrate"], "slab": "The slab was cut from the bulk crystal, and its lowest 48 atoms are held. Its cell has 96 atoms.", "method": "Plane-wave PAW DFT, with a dipole correction, a 3×3 k-mesh and 0.15 eV of Gaussian smearing, from which the energies are extrapolated to none. r²SCAN+rVV10 (cutoff 450 eV) chose the structures. RPBE (420 eV) and PBEsol (420 eV) relaxed those again wherever they give a value, with no wider search. Each of these has its own lattice constant. In the DFT code each final energy had a search for lower electronic states with collinear spins, which doesn't try every magnetic order. There is no spin–orbit, zero-point or thermal term, and no vibrations were calculated. The free atom is in each method's lowest state, which needn't be the real atom's.", "search": "The learned potentials PET-MAD-S v1.6.0 and PET-OMat-S v1.0.0 (with D3) relaxed 200 random, grown and altered starts, and any that split or came within 4.3 Å of its periodic image was dropped. r²SCAN+rVV10 at 450 eV on a 2×2 k-mesh shifted off Γ began to relax 5 of their low structures, and went on with 2, of which 2 had the full settings. A potential also chose some of the relaxations' steps, but every structure here ends on DFT's own forces (at most 0.06 eV/Å, or 0.08 in the other relaxed methods).", "definitions": "A cluster is heaped if an atom sits on top of others, or stands over 1.2 Å above one and clearly further from the slab, so an upright one counts. Any other is called flat, and can be tilted, puckered or even three-dimensional. Either may be a saddle. One under which a bond of the slab has parted counts apart, as reacted. Reactions, alloying and defects weren't searched for. But for their difference, the energies are of the lower of flat and heaped, and a positive binding is a gain.", "known_errors": "This method missed our own marks against measurements. In r²SCAN+rVV10, dimers' binding on metals had a median error of 47% (0.09 eV; always guessing the measured median gives 34%), too strong in 6 of 14, with the right sign in 10 of 11 changes over 0.1 eV. Lone atoms' binding, nearly all on metals, had a median error of 26% (0.53 eV; always guessing the measured median gives 15%), too strong in 21 of 26, with the right sign in 48 of 62 changes over 0.1 eV. Whether the flat cluster of six is the lower gave the observed wetting in 50 of 59 pairs, and wrongly said 'wets' in 9 and 'does not wet' in 0, while guessing that metals alone are wetted gets 50. No nitride, silica or passivated face was among these. A search of twice the effort from another seed, on 25 random pairs of this sort, ended over 0.1 eV lower for 8 of 129 structures and as much higher for 1 (by at most 1.2 eV, or 11% of that one's binding against free atoms). It found 6 forms that the first hadn't, and missed 3. With a denser mesh (and a metal one layer thicker) or a wider sheet, the binding per atom of 12 clusters of four against free atoms moved by at most 0.09 eV (2%). Heaped less flat moved by at most 0.11 eV (10% of its mean size), but for one case whose new search missed the lowest heap, by 2.0 eV.", "energies_eV": {"binding per atom, against lone adatoms": {"r²SCAN+rVV10": 0.0, "RPBE": -0.03, "PBEsol": 0.02}, "binding of the last atom, against a lone adatom": {"r²SCAN+rVV10": 0.01, "RPBE": -0.06, "PBEsol": 0.03}, "energy per atom over the bulk metal": {"r²SCAN+rVV10": -0.29, "RPBE": -0.54, "PBEsol": -0.28}, "binding per atom, against free atoms": {"r²SCAN+rVV10": 3.46, "RPBE": 2.56, "PBEsol": 3.37}}, "agreement_on_the_sign": {"binding per atom, against lone adatoms": "too close to tell, as a value is within 0.04 eV of zero"}, "forms_not_found": {"heaped": "The potentials' search gave no heaped structure, so DFT tried none."}, "structures_in_r²SCAN+rVV10": {"surface_cell_ang": [[11.41, -8.07], [7.61, 10.76]], "flat": {"shape": "a line", "raised_atoms": 0, "distances_between_neighbours_ang": [2.95], "each_atom's_nearest_in_the_slab_ang": ["Ta 2.76, Ta 2.77, Ta 3.11, Ta 3.14", "Ta 2.76, Ta 2.77, Ta 3.10, Ta 3.14"], "heights_over_the_clean_slab's_highest_atom_but_H_ang": [2.17, 2.17], "largest_move_of_a_slab_atom_but_H_ang": 0.11, "bader_charge_e": -0.8, "atoms'_Hirshfeld_moments_muB": [0.0, 0.0], "moment_of_the_cell_muB": 0.0, "work_function_eV": 4.62, "binding_within_the_cluster_lifted_off_and_frozen_eV": 1.41, "binding_of_that_frozen_cluster_to_the_slab_eV": 5.52, "distance_to_its_periodic_image_ang": 11.7, "atoms_from_its_middle_ang": ["Ag 1.47 0.03 0.00", "Ag -1.47 -0.03 0.00"], "nearest_slab_atoms_ang": ["Ta 2.45 1.41 -2.17", "Ta -2.45 -1.42 -2.17", "Ta 0.40 -1.40 -2.12", "Ta -0.40 1.39 -2.12", "Ta -3.29 1.33 -2.12", "Ta 3.29 -1.33 -2.12"]}}, "lone_adatom": {"binding_against_the_free_atom_eV": {"r²SCAN+rVV10": 3.46, "RPBE": 2.59, "PBEsol": 3.35}, "in_r²SCAN+rVV10": {"each_atom's_nearest_in_the_slab_ang": ["Ta 2.75, Ta 2.75, Ta 3.11, Ta 3.11"], "heights_over_the_clean_slab's_highest_atom_but_H_ang": [2.14], "largest_move_of_a_slab_atom_but_H_ang": 0.09, "bader_charge_e": -0.41, "atoms'_Hirshfeld_moments_muB": [0.0], "moment_of_the_cell_muB": 0.0, "work_function_eV": 4.77}}, "free_atom's_unpaired_electrons": {"r²SCAN+rVV10": 1.0, "RPBE": 1.0, "PBEsol": 1.0}, "bulk_metal_cohesive_energy_eV": {"r²SCAN+rVV10": 3.17, "RPBE": 2.02, "PBEsol": 3.09}, "clean_slab_in_r²SCAN+rVV10": {"work_function_eV": 4.99}, "run_times": ["search for a cluster's structures on the learned potential PET-MAD-S v1.6.0, 2 runs (97 to 98 atoms): 130 to 230 s each on 8 vCPUs (AMD EPYC, Intel Xeon).", "search for a cluster's structures on the learned potential PET-OMat-S v1.0.0, 2 runs (97 to 98 atoms): 101 to 168 s each on 8 vCPUs (AMD EPYC, Intel Xeon).", "r²SCAN+rVV10 points of a first look at a cluster (first steps chosen on PET-MAD-S v1.6.0, corrected to them), in the DFT code, 2 runs (98 atoms): 402 to 444 s each on 8 vCPUs (AMD EPYC).", "r²SCAN+rVV10 points of a first look at a cluster (first steps chosen on PET-OMat-S v1.0.0, corrected to them), in the DFT code, 4 runs (97 to 98 atoms): 384 to 601 s each on 8 vCPUs (AMD EPYC, Intel Xeon).", "r²SCAN+rVV10 points that relax a cluster, with the search for lower states (first steps chosen on PET-MAD-S v1.6.0, corrected to them), in the DFT code, 2 runs (97 to 98 atoms): 811 to 855 s each on 32 vCPUs (AMD EPYC).", "r²SCAN+rVV10 points that relax a cluster, with the search for lower states (first steps chosen on PET-OMat-S v1.0.0, corrected to them), in the DFT code (98 atoms): 966 s on 32 vCPUs (AMD EPYC).", "RPBE points that relax a cluster, with the search for lower states (first steps chosen on PET-MAD-S v1.6.0, corrected to them), in the DFT code, 2 runs (97 to 98 atoms): 349 to 359 s each on 32 vCPUs (AMD EPYC).", "PBEsol points that relax a cluster, with the search for lower states (first steps chosen on PET-MAD-S v1.6.0, corrected to them), in the DFT code, 2 runs (97 to 98 atoms): 318 to 320 s each on 32 vCPUs (AMD EPYC).", "r²SCAN+rVV10 single points of a cluster lifted off its slab, with the search for lower states, in the DFT code (2 atoms): 27 s on 8 vCPUs (AMD EPYC).", "r²SCAN+rVV10 relaxation of a bulk metal in the DFT code, 2 runs (1 atoms): 8 to 12 s each on 8 vCPUs (AMD EPYC).", "r²SCAN+rVV10 relaxation of a clean slab (96 atoms): 1,043 s on 32 vCPUs (AMD EPYC).", "test of whether clusters break a slab's bonds, on the learned potential PET-MAD-S v1.6.0 (100 atoms): 105 s on 4 vCPUs (AMD EPYC).", "test of whether clusters break a slab's bonds, on the learned potential PET-OMat-S v1.0.0 (100 atoms): 67 s on 4 vCPUs (AMD EPYC).", "relaxation of a cluster on the slab, with no result as it ran out of memory: 404 s on 8 vCPUs (Intel Xeon).", "r²SCAN+rVV10 points of a first look at a cluster (first steps chosen on PET-MAD-S v1.6.0, corrected to them), in the DFT code (97 atoms): 192 s on 16 vCPUs (AMD EPYC).", "RPBE relaxation of a bulk metal in the DFT code, 2 runs (1 atoms): 8 to 9 s each on 8 vCPUs (AMD EPYC).", "RPBE relaxation of a clean slab, 2 runs (96 atoms): 118 to 890 s each on 16 vCPUs (AMD EPYC).", "PBEsol relaxation of a bulk metal in the DFT code, 2 runs (1 atoms): 8 s each on 8 vCPUs (AMD EPYC).", "PBEsol relaxation of a clean slab, 2 runs (96 atoms): 61 to 796 s each on 16 vCPUs (AMD EPYC).", "r²SCAN+rVV10 single point of a clean slab, with the search for lower states, in the DFT code (96 atoms): 1,718 s on 16 vCPUs (AMD EPYC).", "r²SCAN+rVV10 states of a free atom in the DFT code (1 atoms): 28 s on 8 vCPUs (AMD EPYC).", "RPBE single point of a clean slab, with the search for lower states, in the DFT code (96 atoms): 978 s on 16 vCPUs (AMD EPYC).", "RPBE states of a free atom in the DFT code (1 atoms): 10 s on 8 vCPUs (AMD EPYC).", "PBEsol single point of a clean slab, with the search for lower states, in the DFT code (96 atoms): 1,102 s on 16 vCPUs (AMD EPYC).", "PBEsol states of a free atom in the DFT code (1 atoms): 9 s on 8 vCPUs (AMD EPYC)."]}